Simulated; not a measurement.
{"property": "nucleation of a metal on a surface: a small cluster, flat against heaped", "metal": "Pt", "atoms": 6, "substrate": "hydroxylated α-Al₂O₃(0001), with 15.3 bridging OH per nm²", "series": ["Pt clusters on hydroxylated α-Al₂O₃(0001), with 15.3 bridging OH per nm², by the number of atoms", "Clusters of 6 atoms on hydroxylated α-Al₂O₃(0001), with 15.3 bridging OH per nm², by the metal", "Clusters of 6 Pt atoms, by the substrate"], "slab": "The slab was cut from the bulk crystal, with 4 Al–O₃–Al layers, of which the lowest is held. Each outer Al was replaced by three H. Its back is bare and relaxed. Its cell has 154 atoms.", "method": "Plane-wave PAW DFT, with a dipole correction, a 2×2 k-mesh and 0.03 eV of Gaussian smearing, from which the energies are extrapolated to none. r²SCAN+rVV10 (cutoff 570 eV) chose the structures. PBEsol (510 eV) and rev-vdW-DF2 (510 eV) relaxed those again wherever they give a value, with no wider search. All are on r²SCAN+rVV10's lattice. HSE06+D3(BJ) (510 eV) gives single points on r²SCAN+rVV10's structures. In the DFT code each final energy had a search for lower electronic states with collinear spins, which doesn't try every magnetic order. There is no spin–orbit, zero-point or thermal term, and no vibrations were calculated. The free atom is in each method's lowest state, which needn't be the real atom's.", "search": "The learned potentials PET-MAD-S v1.6.0 and PET-OMat-S v1.0.0 (with D3) and a third one relaxed 590 random, grown and altered starts, and any that split or came within 4.3 Å of its periodic image was dropped. r²SCAN+rVV10 at 450 eV on a 1×1 k-mesh shifted off Γ began to relax 20 of their low structures, and went on with 8, of which 3 had the full settings. A potential also chose some of the relaxations' steps, but every structure here ends on DFT's own forces (at most 0.06 eV/Å, or 0.08 in the other relaxed methods).", "definitions": "A cluster is heaped if an atom sits on top of others, or stands over 1.2 Å above one and clearly further from the slab, so an upright one counts. Any other is called flat, and can be tilted, puckered or even three-dimensional. Either may be a saddle. One under which a bond of the slab has parted counts apart, as reacted. Reactions, alloying and defects weren't searched for. But for their difference, the energies are of the lower of flat and heaped, and a positive binding is a gain.", "known_errors": "This method missed our own marks against measurements. In r²SCAN+rVV10, dimers' binding on metals had a median error of 47% (0.09 eV; always guessing the measured median gives 34%), too strong in 6 of 14, with the right sign in 10 of 11 changes over 0.1 eV. Lone atoms' binding, nearly all on metals, had a median error of 26% (0.53 eV; always guessing the measured median gives 15%), too strong in 21 of 26, with the right sign in 48 of 62 changes over 0.1 eV. Whether the flat cluster of six is the lower gave the observed wetting in 50 of 59 pairs, and wrongly said 'wets' in 9 and 'does not wet' in 0, while guessing that metals alone are wetted gets 50. No nitride, silica or passivated face was among these. A search of twice the effort from another seed, on 25 random pairs of this sort, ended over 0.1 eV lower for 8 of 129 structures and as much higher for 1 (by at most 1.2 eV, or 11% of that one's binding against free atoms). It found 6 forms that the first hadn't, and missed 3. With a denser mesh (and a metal one layer thicker) or a wider sheet, the binding per atom of 12 clusters of four against free atoms moved by at most 0.09 eV (2%). Heaped less flat moved by at most 0.11 eV (10% of its mean size), but for one case whose new search missed the lowest heap, by 2.0 eV.", "doubts": ["Some of these results are doubtful; see the notes after them."], "energies_eV": {"binding per atom, against lone adatoms": {"r²SCAN+rVV10": 1.94, "PBEsol": 2.01, "rev-vdW-DF2": 1.84, "HSE06+D3(BJ)": 1.64}, "binding of the last atom, against a lone adatom": {"r²SCAN+rVV10": 2.88, "PBEsol": 2.95, "rev-vdW-DF2": 2.69}, "energy per atom over the bulk metal": {"r²SCAN+rVV10": 2.19, "PBEsol": 2.2, "rev-vdW-DF2": 2.03}, "binding per atom, against free atoms": {"r²SCAN+rVV10": 3.92, "PBEsol": 4.22, "rev-vdW-DF2": 3.88, "HSE06+D3(BJ)": 3.43}, "binding against two clusters, of 4 and 2 atoms": {"r²SCAN+rVV10": 3.55, "PBEsol": 3.88, "rev-vdW-DF2": 3.63, "HSE06+D3(BJ)": 2.95}, "binding against two clusters, of 3 and 3 atoms": {"r²SCAN+rVV10": 3.53, "PBEsol": 3.88, "rev-vdW-DF2": 3.6}}, "agreement_on_the_sign": {"binding per atom, against lone adatoms": "all 4 methods agree"}, "forms_not_found": {"flat": "Of the flat structures that r²SCAN+rVV10 followed, 10 became heaped."}, "structures_in_r²SCAN+rVV10": {"surface_cell_ang": [[12.58, 0.0], [-6.29, 10.89]], "heaped": {"shape": "planar", "raised_atoms": 3, "distances_between_neighbours_ang": [2.41, 2.41, 2.41, 2.43, 2.43, 2.48, 2.49], "each_atom's_nearest_in_the_slab_ang": ["O 2.18, H 2.31", "H 4.01", "H 4.27", "O 2.16", "H 3.97", "O 2.18, H 2.29, H 2.37"], "heights_over_the_clean_slab's_highest_atom_but_H_ang": [2.13, 4.54, 4.5, 2.1, 4.51, 2.1], "largest_move_of_a_slab_atom_but_H_ang": 0.12, "bader_charge_e": -0.25, "atoms'_Hirshfeld_moments_muB": [-0.2, -0.5, -0.5, -0.2, -0.5, -0.2], "moment_of_the_cell_muB": -2.0, "highest_filled_and_lowest_empty_level_on_the_mesh_from_the_vacuum_eV": [-4.75, -4.14], "binding_within_the_cluster_lifted_off_and_frozen_eV": 19.34, "binding_of_that_frozen_cluster_to_the_slab_eV": 4.2, "distance_to_its_periodic_image_ang": 8.1, "atoms_from_its_middle_ang": ["Pt 0.68 -2.36 -1.18", "Pt 0.36 -2.37 1.23", "Pt -0.05 0.00 1.19", "Pt -0.21 -0.05 -1.21", "Pt -0.58 2.35 1.19", "Pt -0.21 2.44 -1.21"], "nearest_slab_atoms_ang": ["O -0.57 -0.13 -3.34", "O 1.06 -2.21 -3.33", "O 0.20 2.48 -3.35", "H -2.12 2.18 -2.46", "H -1.24 -2.48 -2.45", "H -1.31 4.12 -2.48", "H -1.39 0.41 -3.43", "H 1.83 -1.61 -3.35", "H 0.95 3.11 -3.40", "H 2.14 0.54 -2.45", "H 0.56 -5.09 -2.46", "O -2.37 1.92 -3.38", "O -1.50 -2.61 -3.39", "H 3.12 -4.02 -2.45", "O -1.52 4.42 -3.38", "O 2.10 0.43 -3.40", "H -2.96 -0.06 -2.96", "Al 0.62 0.92 -4.28", "O 0.30 -4.88 -3.36"]}}, "states_in_HSE06+D3(BJ)": {"heaped": {"moment_of_the_cell_muB": 2.0, "highest_filled_and_lowest_empty_level_on_the_mesh_from_the_vacuum_eV": [-5.25, -3.82]}, "clean slab": {"band_edges_from_the_vacuum_on_a_3x3_mesh_through_Gamma_eV": [-6.32, -0.63]}}, "lone_adatom": {"binding_against_the_free_atom_eV": {"r²SCAN+rVV10": 1.98, "PBEsol": 2.21, "rev-vdW-DF2": 2.03, "HSE06+D3(BJ)": 1.79}, "in_r²SCAN+rVV10": {"each_atom's_nearest_in_the_slab_ang": ["O 1.97"], "heights_over_the_clean_slab's_highest_atom_but_H_ang": [1.96], "largest_move_of_a_slab_atom_but_H_ang": 0.12, "bader_charge_e": -0.18, "atoms'_Hirshfeld_moments_muB": [0.0], "moment_of_the_cell_muB": 0.0, "highest_filled_and_lowest_empty_level_on_the_mesh_from_the_vacuum_eV": [-4.69, -2.9]}}, "free_atom's_unpaired_electrons": {"r²SCAN+rVV10": 2.0, "PBEsol": 2.0, "rev-vdW-DF2": 2.0, "HSE06+D3(BJ)": 2.0}, "bulk_metal_cohesive_energy_eV": {"r²SCAN+rVV10": 6.11, "PBEsol": 6.41, "rev-vdW-DF2": 5.9}, "clean_slab_in_r²SCAN+rVV10": {"band_edges_from_the_vacuum_on_a_3x3_mesh_through_Gamma_eV": [-5.57, -0.57]}, "other_runs": "Those of the lone adatom, the clean slab and the other references are in this pair's record of two atoms, and each smaller cluster's in its own.", "notes_on_the_results": {"doubts": ["The program questioned the state or energy of the heaped cluster in HSE06+D3(BJ) (unconfirmed_state), the free atom in PBEsol (fractionally_occupied_shell) and the free atom in rev-vdW-DF2 (fractionally_occupied_shell)."]}, "run_times": ["relaxations with a learned potential, and not DFT, 4 runs (160 atoms): 2 to 38 s each on one shared H100.", "search for a cluster's structures on the learned potential PET-MAD-S v1.6.0 (160 atoms): 1,472 s on 8 vCPUs (AMD EPYC).", "search for a cluster's structures on the learned potential PET-OMat-S v1.0.0 (160 atoms): 2,366 s on 8 vCPUs (AMD EPYC).", "r²SCAN+rVV10 points of a first look at a cluster (first steps chosen on PET-MAD-S v1.6.0, corrected to them), in the DFT code, 3 runs (160 atoms): 133 to 326 s each on 8 vCPUs (AMD EPYC, Intel Xeon).", "r²SCAN+rVV10 points of a first look at a cluster (first steps chosen on PET-OMat-S v1.0.0, corrected to them), in the DFT code, 12 runs (160 atoms): 149 to 472 s each on 8 vCPUs (AMD EPYC, AMD EPYC 9755, Intel Xeon).", "r²SCAN+rVV10 points of a first look at a cluster, in the DFT code, 5 runs (160 atoms): 97 to 330 s each on 8 vCPUs (AMD EPYC, Intel Xeon).", "r²SCAN+rVV10 points that relax a cluster (first steps chosen on PET-OMat-S v1.0.0, corrected to them), in the DFT code, 4 runs (160 atoms): 414 to 2,760 s each on 8 vCPUs (AMD EPYC, AMD EPYC 9755).", "r²SCAN+rVV10 points that relax a cluster (first steps chosen on PET-MAD-S v1.6.0, corrected to them), in the DFT code, 2 runs (160 atoms): 68 to 898 s each on 8 vCPUs (AMD EPYC, AMD EPYC 9755).", "r²SCAN+rVV10 points that relax a cluster, in the DFT code, 2 runs (160 atoms): 122 to 131 s each on 8 vCPUs (AMD EPYC 9755).", "r²SCAN+rVV10 points that relax a cluster, with the search for lower states (first steps chosen on PET-OMat-S v1.0.0, corrected to them), in the DFT code (160 atoms): 3,814 s on 16 vCPUs (Intel Xeon).", "r²SCAN+rVV10 points that relax a cluster, with the search for lower states (first steps chosen on PET-MAD-S v1.6.0, corrected to them), in the DFT code (160 atoms): 1,359 s on 16 vCPUs (Intel Xeon).", "r²SCAN+rVV10 points that relax a cluster, with the search for lower states, in the DFT code (160 atoms): 1,074 s on 16 vCPUs (Intel Xeon).", "PBEsol points that relax a cluster, with the search for lower states (first steps chosen on PET-MAD-S v1.6.0, corrected to them), in the DFT code (160 atoms): 237 s on 16 vCPUs (AMD EPYC).", "rev-vdW-DF2 points that relax a cluster, with the search for lower states (first steps chosen on PET-MAD-S v1.6.0, corrected to them), in the DFT code (160 atoms): 452 s on 16 vCPUs (Intel Xeon 6975P-C).", "HSE06+D3(BJ) single point of a cluster on its slab, with the search for lower states, in the DFT code (160 atoms): 7,065 s on 32 vCPUs (AMD EPYC 9755).", "r²SCAN+rVV10 single points of a cluster lifted off its slab, with the search for lower states, in the DFT code (6 atoms): 257 s on 8 vCPUs (AMD EPYC)."]}